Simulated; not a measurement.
{"material": "P-4m2 CdZnTe₂(100) [zincblende (110)] on P-4m2 InGaP₂(112) [zincblende (110)]", "family": "junctions of semiconductors and insulators", "design": {"substrate": "InGaP2", "film": "CdZnTe2", "fit": 1}, "method": "One abrupt interface between two stoichiometric slabs in vacuum, at 0 K, with the film strained to the substrate. Indices are on the axes of each space group's standard setting. Each crystal was relaxed beforehand in r²SCAN+rVV10 in VASP. The learned potential PET-MAD ranked its faces and endings, and with D3 chose the arrangement, and but for magnetic metals and some other magnets set the film's thinning and inner displacements and each slab's far face, which DFT holds as they are. r²SCAN+rVV10 in our DFT code (PAW, 480 eV, dipole correction) relaxed up to 6 Å on each side of the interface, and the same atoms of each slab alone, for up to three pairs of endings. The values are those of the pair with the highest work of separation less the cost of its two cuts, which is the potential's less what the bare slabs gain in DFT. Band edges are those of the unstrained bulk crystals in HSE06, plus any spin–orbit shift from r²SCAN in VASP, lined up by the atoms' potentials in each slab's middle, and followed to the interface along any field there.", "check_against_measurements": {"summary": "The valence offsets were compared with published measurements on 103 pairs, whatever face was measured, and the conduction offsets on 40, many of them derived from measured gaps. They were 0.91 and 0.93 eV off (root mean square). Half of the valence offsets were within 0.38 eV, but 19 missed by over 1 eV, and the worst by 3.9 eV. Sorted afterwards, those with a face that is said to be made neutral by a partly filled plane, or with a warning of a field, did no better than predicting no change, and those with a gap of over 6 eV were about 1.2 eV off. The work and the dipole are unchecked. About a fifth of the library was added after this comparison: most of its magnets, ordered alloys and semimetals, every crystal of over 24 atoms, and those with Pr, Nd or a noble gas.", "properties": {"valence offset": {"bar": "missed, with a mean error in a change of 0.92 eV, against a bar of 0.35 and 1.76 for predicting no change", "least_change_taken_as_resolved": "0.95 eV"}, "conduction offset": {"bar": "missed, with a mean error in a change of 0.70 eV, against a bar of 0.35 and 1.42 for predicting no change", "least_change_taken_as_resolved": "0.95 eV"}}}, "warnings": ["Under this face, CdZnTe₂'s ordered cell has planes with unlike shares of Cd and Zn, where a random alloy's are alike. So its bare levels and the values belong to this ordering and ending, and needn't be the alloy's.", "InGaP₂ is a small ordered cell, which stands for a crystal whose mixed atoms are usually disordered. Its gap and band edges may differ from a random one's by a few tenths of an eV.", "CdZnTe₂ is a small ordered cell, which stands for a crystal whose mixed atoms are usually disordered. Its gap and band edges may differ from a random one's by a few tenths of an eV.", "Nothing tests how far the two crystals would react in time, or whether this interface could be grown. Other faces, endings or oxygen contents can give very different values."], "caution": "Some of these results are doubtful; see the notes after them.", "substrate": {"formula": "InGaP2", "space_group": "P-4m2", "lattice_lengths_A": [3.985, 3.985, 5.709], "face": "(112)", "cells_in_the_ending": 1, "outer_planes_before_relaxing": "InGaP₂, InGaP₂ at 2.1 Å", "on_the_relaxed_bare_face": "each element's outermost atom lies at a depth of 0.0 Å for P, 0.7 Å for In and 0.8 Å for Ga", "hse06_gap_eV": 1.78, "r2scan_rvv10_gap_without_spin_orbit_coupling_eV": 1.39, "spin_orbit_coupling_included": true, "bare_ionisation_energy_eV": 5.57, "bare_electron_affinity_eV": 3.79}, "film": {"formula": "CdZnTe2", "space_group": "P-4m2", "lattice_lengths_A": [4.431, 4.431, 6.381], "face": "(100)", "cells_in_the_ending": 1, "outer_planes_before_relaxing": "ZnTe, CdTe at 2.2 Å", "on_the_relaxed_bare_face": "each element's outermost atom lies at a depth of 0.0 Å for Te, 0.7 Å for Zn and 2.2 Å for Cd", "note": "The lattice lengths are the unstrained crystal's, and the bare levels the strained film's.", "hse06_gap_eV": 1.53, "r2scan_rvv10_gap_without_spin_orbit_coupling_eV": 1.36, "spin_orbit_coupling_included": true, "bare_ionisation_energy_eV": 5.45, "bare_electron_affinity_eV": 3.92}, "fit": "3 cells of CdZnTe₂(100) on 2 of InGaP₂(112), with [011] along [11-1], in 90.4 Å² and 148 atoms; the film is strained by +4.1% and +2.4% in the plane and −2.1% along its normal", "values": {"valence_offset_eV": -0.3, "conduction_offset_eV": -0.55, "work_of_separation_J_per_m2": 0.56, "shortest_distance_across_A": 2.27, "interface_dipole_eV": -0.41, "alignment": "staggered (type II), with the lower conduction edge in CdZnTe₂ and the higher valence edge in InGaP₂"}, "standard_errors": {}, "definitions": {"valence_offset_eV": "The film's valence edge less the substrate's.", "conduction_offset_eV": "The film's conduction edge less the substrate's.", "work_of_separation_J_per_m2": "The energy to part the interface into two relaxed slabs, with the film still strained.", "shortest_distance_across_A": "The shortest distance between an atom of the substrate and one of the film.", "interface_dipole_eV": "How far joining raises the film's levels against the substrate's, from where a common vacuum level puts them."}, "search": ["the learned potential PET-MAD, with D3's dispersion, relaxed 64 placings of 2 pairs of endings, and has a work of separation of 0.56 J/m² for this one", "InGaP₂ ends, before relaxing and in one cell of its face, in InGaP₂, InGaP₂ at 2.1 Å", "CdZnTe₂ ends, before relaxing and in one cell of its face, in ZnTe, CdTe at 2.2 Å", "InGaP₂'s indices are on its ordered cell's axes, and its (112) is the (110) face of its parent zincblende", "CdZnTe₂'s indices are on its ordered cell's axes, and its (100) is the (110) face of its parent zincblende"], "other_endings": ["in the same DFT with CdZnTe₂ ending in CdTe, ZnTe at 2.2 Å, which ranks 0.05 J/m² behind: valence offset +0.08 eV, conduction offset −0.17 eV, dipole −0.15 eV and work of separation 0.50 J/m², with a bare ionisation energy of 5.33 eV for CdZnTe₂ and Cd–P nearest across (its joined cell's furthest atom, of Cd, moved 1.37 Å; less sure, for a rearranged joined cell)"], "bonding": "shortest distance across 2.27 Å (Zn–P, the film's atom first); contacts within 1.17 times their covalent radii and 0.7 Å of both atoms' shortest: Zn–P 2.2 per nm² at 2.27–2.32 Å, Zn–Ga 1.1 per nm² at 2.41 Å, Te–P 1.1 per nm² at 2.50 Å, Te–Ga 1.1 per nm² at 2.69 Å, Te–In 2.2 per nm² at 2.85–3.22 Å", "structure": {"cell_A": [[0.0, 8.022, 0.0], [-11.27, 0.0, 0.0], [0.0, 0.0, 56.0]], "symbols": "P In Ga P P In Ga P P In Ga P P In Ga P P In Ga P P In Ga P P In Ga P P In Ga P P In Ga P P In Ga P P In Ga P P In Ga P P In Ga P P In Ga P P In Ga P P In Ga P P In Ga P P In Ga P P In Ga P P In Ga P P In Ga P P In Ga P Cd Te Zn Te Cd Te Zn Te Cd Te Zn Te Cd Te Zn Te Cd Te Zn Te Cd Te Zn Te Cd Te Zn Te Cd Te Zn Te Cd Te Zn Te Cd Te Zn Te Cd Te Zn Te Cd Te Zn Te Cd Te Zn Te Cd Te Zn Te Cd Te Zn Te", "substrate_atoms": 88, "positions_from_the_learned_potential_A": [[-1.46, 1.66, 6.99], [-6.01, 3.82, 7.65], [-6.04, 7.75, 7.72], [-1.68, 5.89, 7.14], [-4.23, 7.71, 9.21], [-2.82, 1.78, 9.17], [-2.83, 5.79, 9.24], [-4.22, 3.87, 9.39], [-1.42, 5.73, 11.19], [-5.65, 7.84, 11.31], [-5.65, 3.8, 11.31], [-1.45, 1.89, 11.34], [-4.23, 3.74, 13.2], [-2.82, 5.83, 13.29], [-2.82, 1.82, 13.29], [-4.23, 7.92, 13.37], [-1.41, 1.76, 15.21], [-5.64, 3.85, 15.29], [-5.64, 7.86, 15.29], [-1.41, 5.95, 15.38], [-4.23, 7.8, 17.21], [-2.82, 1.87, 17.3], [-2.82, 5.89, 17.3], [-4.23, 3.97, 17.38], [-1.41, 5.83, 19.22], [-5.64, 7.92, 19.3], [-5.64, 3.91, 19.3], [-1.41, 1.99, 19.39], [-4.23, 3.85, 21.22], [-2.82, 5.94, 21.31], [-2.82, 1.93, 21.31], [-4.23, 0.01, 21.39], [-1.51, 1.84, 23.28], [-5.62, 3.95, 23.32], [-5.61, 7.95, 23.31], [-1.38, 6.03, 23.4], [-4.21, 7.8, 25.28], [-2.96, 1.96, 25.42], [-2.71, 5.94, 25.36], [-4.25, 4.13, 25.46], [-1.32, 5.81, 27.31], [-5.9, 7.65, 27.13], [-5.88, 4.26, 27.19], [-1.2, 2.15, 27.22], [-7.09, 1.66, 6.99], [-0.38, 3.82, 7.65], [-0.4, 7.75, 7.72], [-7.32, 5.89, 7.14], [-9.87, 7.71, 9.21], [-8.45, 1.78, 9.17], [-8.46, 5.79, 9.24], [-9.86, 3.87, 9.39], [-7.05, 5.73, 11.19], [-0.02, 7.84, 11.31], [-0.02, 3.8, 11.31], [-7.09, 1.89, 11.34], [-9.86, 3.74, 13.2], [-8.45, 5.83, 13.29], [-8.45, 1.82, 13.29], [-9.86, 7.92, 13.37], [-7.04, 1.76, 15.21], [-0.0, 3.85, 15.29], [-0.0, 7.86, 15.29], [-7.04, 5.95, 15.38], [-9.86, 7.8, 17.21], [-8.45, 1.87, 17.3], [-8.45, 5.89, 17.3], [-9.86, 3.97, 17.38], [-7.04, 5.83, 19.22], [-0.0, 7.92, 19.3], [-0.0, 3.91, 19.3], [-7.04, 1.99, 19.39], [-9.86, 3.85, 21.22], [-8.45, 5.94, 21.31], [-8.45, 1.93, 21.31], [-9.86, 0.01, 21.39], [-7.02, 1.84, 23.25], [-0.05, 3.89, 23.28], [-0.03, 8.0, 23.3], [-7.01, 6.05, 23.35], [-9.87, 7.92, 25.17], [-8.38, 1.94, 25.39], [-8.5, 5.98, 25.16], [-9.79, 4.02, 25.24], [-7.61, 5.84, 27.28], [-11.25, 7.92, 27.27], [-10.92, 4.06, 27.28], [-6.76, 2.05, 27.42], [-10.55, 6.38, 48.33], [-9.48, 3.91, 49.01], [-10.27, 2.78, 46.78], [-9.24, 0.26, 46.76], [-10.28, 6.77, 44.58], [-9.38, 4.04, 44.58], [-10.27, 2.77, 42.41], [-9.23, 0.25, 42.41], [-10.28, 6.77, 40.24], [-9.38, 4.04, 40.24], [-10.27, 2.77, 38.07], [-9.23, 0.25, 38.07], [-10.28, 6.77, 35.9], [-9.38, 4.04, 35.9], [-10.29, 2.82, 33.73], [-9.24, 0.33, 33.81], [-10.3, 6.76, 31.78], [-9.24, 4.16, 31.67], [-10.3, 3.23, 29.45], [-9.78, 0.49, 29.63], [-3.04, 1.04, 48.33], [-1.97, 6.59, 49.01], [-2.76, 5.46, 46.78], [-1.72, 2.93, 46.76], [-2.77, 1.42, 44.58], [-1.87, 6.72, 44.58], [-2.76, 5.44, 42.41], [-1.72, 2.93, 42.41], [-2.77, 1.42, 40.24], [-1.87, 6.72, 40.24], [-2.76, 5.44, 38.07], [-1.72, 2.93, 38.07], [-2.77, 1.42, 35.9], [-1.87, 6.72, 35.9], [-2.77, 5.37, 33.79], [-1.76, 2.84, 33.62], [-2.97, 1.09, 31.62], [-1.83, 6.56, 31.61], [-2.39, 5.3, 29.31], [-1.82, 2.7, 29.59], [-6.8, 3.71, 48.33], [-5.72, 1.24, 49.01], [-6.52, 0.11, 46.78], [-5.48, 5.6, 46.76], [-6.52, 4.09, 44.58], [-5.63, 1.37, 44.58], [-6.52, 0.1, 42.41], [-5.47, 5.6, 42.41], [-6.52, 4.09, 40.24], [-5.63, 1.37, 40.24], [-6.52, 0.1, 38.07], [-5.47, 5.6, 38.07], [-6.52, 4.09, 35.9], [-5.63, 1.37, 35.9], [-6.57, 0.14, 33.77], [-5.47, 5.67, 33.76], [-6.36, 4.29, 31.5], [-5.8, 1.44, 31.56], [-7.38, 1.32, 29.48], [-4.95, 5.56, 29.35]], "relaxed_positions_A": [[-1.46, 1.66, 6.99], [-6.01, 3.82, 7.65], [-6.04, 7.75, 7.72], [-1.68, 5.89, 7.14], [-4.23, 7.71, 9.21], [-2.82, 1.78, 9.17], [-2.83, 5.79, 9.24], [-4.22, 3.87, 9.39], [-1.42, 5.73, 11.19], [-5.65, 7.84, 11.31], [-5.65, 3.8, 11.31], [-1.45, 1.89, 11.34], [-4.23, 3.74, 13.2], [-2.82, 5.83, 13.29], [-2.82, 1.82, 13.29], [-4.23, 7.92, 13.37], [-1.41, 1.76, 15.21], [-5.64, 3.85, 15.29], [-5.64, 7.86, 15.29], [-1.41, 5.95, 15.38], [-4.23, 7.8, 17.21], [-2.82, 1.87, 17.3], [-2.82, 5.89, 17.3], [-4.23, 3.97, 17.38], [-1.41, 5.83, 19.22], [-5.64, 7.92, 19.3], [-5.64, 3.91, 19.3], [-1.41, 1.99, 19.39], [-4.23, 3.85, 21.22], [-2.82, 5.94, 21.31], [-2.82, 1.93, 21.31], [-4.23, 0.01, 21.39], [-1.51, 1.84, 23.29], [-5.62, 3.95, 23.33], [-5.61, 7.96, 23.31], [-1.38, 6.04, 23.4], [-4.21, 7.8, 25.28], [-2.97, 1.97, 25.42], [-2.71, 5.95, 25.37], [-4.24, 4.14, 25.46], [-1.32, 5.81, 27.32], [-5.92, 7.67, 27.11], [-5.87, 4.29, 27.19], [-1.21, 2.13, 27.23], [-7.09, 1.66, 6.99], [-0.38, 3.82, 7.65], [-0.4, 7.75, 7.72], [-7.32, 5.89, 7.14], [-9.87, 7.71, 9.21], [-8.45, 1.78, 9.17], [-8.46, 5.79, 9.24], [-9.86, 3.87, 9.39], [-7.05, 5.73, 11.19], [-0.02, 7.84, 11.31], [-0.02, 3.8, 11.31], [-7.09, 1.89, 11.34], [-9.86, 3.74, 13.2], [-8.45, 5.83, 13.29], [-8.45, 1.82, 13.29], [-9.86, 7.92, 13.37], [-7.04, 1.76, 15.21], [0.0, 3.85, 15.29], [0.0, 7.86, 15.29], [-7.04, 5.95, 15.38], [-9.86, 7.8, 17.21], [-8.45, 1.87, 17.3], [-8.45, 5.89, 17.3], [-9.86, 3.97, 17.38], [-7.04, 5.83, 19.22], [0.0, 7.92, 19.3], [0.0, 3.91, 19.3], [-7.04, 1.99, 19.39], [-9.86, 3.85, 21.22], [-8.45, 5.94, 21.31], [-8.45, 1.93, 21.31], [-9.86, 0.01, 21.39], [-7.02, 1.85, 23.26], [-0.05, 3.89, 23.28], [-0.03, 8.0, 23.29], [-7.01, 6.06, 23.35], [-9.87, 7.93, 25.17], [-8.38, 1.94, 25.41], [-8.51, 5.99, 25.17], [-9.79, 4.02, 25.25], [-7.62, 5.85, 27.28], [-11.24, 7.92, 27.29], [-10.94, 4.05, 27.28], [-6.74, 2.08, 27.43], [-10.56, 6.4, 48.34], [-9.49, 3.93, 49.02], [-10.28, 2.8, 46.8], [-9.25, 0.27, 46.78], [-10.29, 6.79, 44.59], [-9.39, 4.06, 44.59], [-10.28, 2.79, 42.42], [-9.24, 0.27, 42.42], [-10.29, 6.79, 40.25], [-9.39, 4.06, 40.25], [-10.28, 2.79, 38.08], [-9.24, 0.27, 38.08], [-10.29, 6.79, 35.91], [-9.39, 4.06, 35.91], [-10.3, 2.82, 33.73], [-9.24, 0.33, 33.82], [-10.28, 6.76, 31.77], [-9.23, 4.16, 31.68], [-10.29, 3.24, 29.45], [-9.76, 0.5, 29.64], [-3.05, 1.05, 48.34], [-1.98, 6.61, 49.02], [-2.77, 5.47, 46.8], [-1.73, 2.95, 46.78], [-2.77, 1.44, 44.59], [-1.88, 6.73, 44.59], [-2.77, 5.46, 42.42], [-1.73, 2.94, 42.42], [-2.77, 1.44, 40.25], [-1.88, 6.73, 40.25], [-2.77, 5.46, 38.08], [-1.73, 2.94, 38.08], [-2.77, 1.44, 35.91], [-1.88, 6.73, 35.91], [-2.78, 5.37, 33.79], [-1.77, 2.84, 33.63], [-2.95, 1.08, 31.61], [-1.81, 6.55, 31.64], [-2.4, 5.31, 29.31], [-1.84, 2.7, 29.58], [-6.81, 3.73, 48.34], [-5.73, 1.26, 49.02], [-6.52, 0.13, 46.8], [-5.49, 5.62, 46.78], [-6.53, 4.11, 44.59], [-5.64, 1.39, 44.59], [-6.52, 0.11, 42.42], [-5.48, 5.62, 42.42], [-6.53, 4.11, 40.25], [-5.64, 1.39, 40.25], [-6.52, 0.11, 38.08], [-5.48, 5.62, 38.08], [-6.53, 4.11, 35.91], [-5.64, 1.39, 35.91], [-6.58, 0.14, 33.77], [-5.47, 5.67, 33.78], [-6.34, 4.28, 31.5], [-5.78, 1.44, 31.58], [-7.36, 1.33, 29.48], [-4.96, 5.58, 29.37]], "largest_force_eV_per_A": 0.02}, "notes_on_the_results": {"warnings": ["The joined cell has rearranged, moving an atom of Zn in CdZnTe₂ by 1.5 Å, and another search could end elsewhere."]}, "run_times": ["structure search with the learned potential PET-MAD and D3 (148 atoms): 350 s on 16 vCPUs (AMD EPYC).", "r²SCAN+rVV10 potentials and edges of a bulk crystal in our DFT code, 2 runs (4 atoms): 5 s each on 16 vCPUs (AMD EPYC).", "HSE06 band edges of a bulk crystal in our DFT code, 2 runs (4 atoms): 8 s each on 16 vCPUs (AMD EPYC).", "r²SCAN+rVV10 relaxation of a slab in our DFT code, 5 runs (60 to 148 atoms): 26 to 201 s each on 16 vCPUs (AMD EPYC).", "r²SCAN+rVV10 single point of a slab in our DFT code, 5 runs (60 to 148 atoms): 45 to 185 s each on 16 vCPUs (AMD EPYC)."]}